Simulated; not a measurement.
{"formula": "CePa4O10", "space_group": "I4/mmm", "property": "a calculation that gave no result", "of": {"calculation": "harmonic phonons", "settings": {"functional": "r2SCAN", "listed": true}}, "method": {"name": "harmonic phonons, for the crystal as relaxed in r²SCAN", "program": "dft"}, "notes": ["The remaining notes are on the crystal's structure and ground state.", "Few compounds of Pa have been made, so a missing competing phase is likelier than usual.", "r²SCAN leaves the 4f electron of trivalent Ce at the Fermi level, which can make an insulator a metal. A partly filled 4f shell has several states in r²SCAN, and a calculation can end in one that is up to 0.1 eV per atom above the lowest.", "r²SCAN can give a metal moments that are too large, or that the real one lacks, and can choose the wrong order."], "caution": "The crystal's structure or ground state is in some doubt; see the notes after the results.", "structure": {"cell": {"a": 3.853, "c": 27.444}, "sites": [["Ce", "2a", 0, 0, 0], ["Pa", "4e", 0, 0, 0.2004], ["Pa", "4e", 0, 0, 0.4004], ["O", "4d", 0, 0.5, 0.25], ["O", "8g", 0, 0.5, 0.0548], ["O", "8g", 0, 0.5, 0.1511]], "relaxed_in": "r²SCAN", "starting_structure": "a guess, made by putting other elements into another crystal's structure, and relaxing or resizing it with learned potentials"}, "ground_state": {"method": "r²SCAN", "program": "dft", "energy_above_hull_meV_per_atom": 18, "magnetic_order": "antiferromagnetic", "kind_of_order_is_decided_in_this_method": false}, "notes_on_the_results": {"notes": ["The spectrum isn't settled, since with the k-points and the smearing of the runs for the forces, and no atom moved, a moment ended 0.4 μB from its value in the relaxed crystal.", "The remaining notes are on the crystal's structure and ground state.", "The magnetic order is undecided, since the lowest states are too close to rank with confidence.", "In its magnetic order, a distortion shifts atoms by up to 0.01 Å, which is averaged out in the structure that is given.", "r²SCAN puts the filled 5f levels of protactinium too high and the empty ones too low, which can close a gap. Such salts are usually insulators, so the real crystal may well have a gap.", "Spin–orbit coupling takes the ground state's density of states at the Fermi level from 0.63 to 0.82 per eV per atom. So large a change may come from a sharp peak, and is then unreliable."]}, "run_times": {"this_calculation": ["r²SCAN single point (30 atoms, 100 k-points, spin-polarised): 22 min on 16 vCPUs (Intel Xeon)."]}}